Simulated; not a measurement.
{"series": "O replaced by 2 F, on bare MgO(100)", "what_changes": "the coverage", "about": "These values are gathered from the members' own records, and the series may have further members that aren't given here. A pair of members is compared in the methods that have both. The methods disagree on it if two put it in opposite orders, each by more than any stated margin, and it's otherwise too close to tell if one is within that margin. Signs are counted likewise. A percentage is null where the mean size is within the margin. Agreement between methods doesn't show that they're right.", "quantities": [{"quantity": "the mean energy of O(surface) + 2 HF(g) → 2 F(surface) + H₂O(g), in eV", "methods_and_checks": ["r²SCAN+rVV10, on the lowest structures that a search on learned potentials and DFT's relaxations found. A mean or a change counts from the starting surface. RPBE, rev-vdW-DF2 and HSE06 are single points on the r²SCAN+rVV10 structures and lattice, and of those only rev-vdW-DF2 has dispersion. The cell keeps the untreated lattice, so a modified layer can be strained. Energies have no zero-point, thermal or spin–orbit terms, and none is a barrier. These values haven't been checked against measurements."], "members": [{"member": "0.7 per nm², or 1/16 for each (1×1) cell of the unreconstructed face", "note": "The added atoms lie on the surface, and break none of its back bonds.", "r²SCAN+rVV10": -1.49, "RPBE": -1.15, "rev-vdW-DF2": -1.33, "HSE06": -1.31}, {"member": "2.8 per nm², or 1/4 for each (1×1) cell of the unreconstructed face", "note": "Back bonds broken in the cell, besides those of the atoms that were exchanged: 1. Added atoms that lie beneath a neighbour: 0. Atoms other than H, N, O, S and halogens that lie over 1.2 Å from the starting places that they best match: 1 Mg (up to 1.9 Å; 1 lifted by over 1.5 Å, and at most 1.9).", "r²SCAN+rVV10": -2.2, "RPBE": -1.83, "rev-vdW-DF2": -1.99, "HSE06": -2.02}, {"member": "5.7 per nm², or 1/2 for each (1×1) cell of the unreconstructed face", "note": "Back bonds broken in the cell, besides those of the atoms that were exchanged: 4. Added atoms that lie beneath a neighbour: 0. Atoms other than H, N, O, S and halogens that lie over 1.2 Å from the starting places that they best match: 4 Mg (up to 5.1 Å; 4 lifted by over 1.5 Å, and at most 2.1). New bonds among the surface's own atoms: 4 Mg–O.", "r²SCAN+rVV10": -2.4, "RPBE": -1.95, "rev-vdW-DF2": -2.15, "HSE06": -2.23}, {"member": "8.5 per nm², or 3/4 for each (1×1) cell of the unreconstructed face", "note": "Back bonds broken in the cell, besides those of the atoms that were exchanged: 4. Added atoms that lie beneath a neighbour: 0. Atoms other than H, N, O, S and halogens that lie over 1.2 Å from the starting places that they best match: 4 Mg (up to 5.1 Å; 4 lifted by over 1.5 Å, and at most 2.1). New bonds among the surface's own atoms: 4 Mg–O.", "r²SCAN+rVV10": -2.39, "RPBE": -2.02, "rev-vdW-DF2": -2.17, "HSE06": -2.2}, {"member": "11.4 per nm², or 1 for each (1×1) cell of the unreconstructed face", "note": "Back bonds broken in the cell, besides those of the atoms that were exchanged: 12. Added atoms that lie beneath a neighbour: 12. Atoms other than H, N, O, S and halogens that lie over 1.2 Å from the starting places that they best match: 12 Mg (up to 2.6 Å; 4 lifted by over 1.5 Å, and at most 1.8). With so many moved, another matching of the atoms could give far fewer broken and new bonds. Its own record lists a doubt.", "r²SCAN+rVV10": -2.23, "RPBE": -1.88, "rev-vdW-DF2": -2.03, "HSE06": -2.05}], "agreement": {"margin": 0.03, "all methods": {"on_each_member's_sign": {"agree": 5, "disagree": 0}, "on_each_pair's_order": {"agree": 8, "disagree": 0, "too_close_to_tell": 2}}, "RPBE against r²SCAN+rVV10": {"on_each_member's_sign": {"agree": 5, "disagree": 0}, "on_each_pair's_order": {"agree": 8, "disagree": 0, "too_close_to_tell": 2}, "mean_difference": 0.376, "mean_absolute_difference_as_percent_of_the_mean_size": 17.6, "mean_absolute_difference_in_changes_between_members_as_percent_of_their_mean_size": 11.9}, "rev-vdW-DF2 against r²SCAN+rVV10": {"on_each_member's_sign": {"agree": 5, "disagree": 0}, "on_each_pair's_order": {"agree": 8, "disagree": 0, "too_close_to_tell": 2}, "mean_difference": 0.208, "mean_absolute_difference_as_percent_of_the_mean_size": 9.7, "mean_absolute_difference_in_changes_between_members_as_percent_of_their_mean_size": 10.0}, "HSE06 against r²SCAN+rVV10": {"on_each_member's_sign": {"agree": 5, "disagree": 0}, "on_each_pair's_order": {"agree": 8, "disagree": 0, "too_close_to_tell": 2}, "mean_difference": 0.18, "mean_absolute_difference_as_percent_of_the_mean_size": 8.4, "mean_absolute_difference_in_changes_between_members_as_percent_of_their_mean_size": 2.0}}}, {"quantity": "the rise of the vacuum level over the slab's inside, in eV", "methods_and_checks": [{"for": ["0.7 per nm², or 1/16 for each (1×1) cell of the unreconstructed face"], "about": "r²SCAN+rVV10, on the lowest structures that a search on learned potentials and DFT's relaxations found. A mean or a change counts from the starting surface. RPBE, rev-vdW-DF2 and HSE06 are single points on the r²SCAN+rVV10 structures and lattice, and of those only rev-vdW-DF2 has dispersion. The cell keeps the untreated lattice, so a modified layer can be strained. Energies have no zero-point, thermal or spin–orbit terms, and none is a barrier. These values haven't been checked against measurements."}, {"for": ["2.8 per nm², or 1/4 for each (1×1) cell of the unreconstructed face", "5.7 per nm², or 1/2 for each (1×1) cell of the unreconstructed face", "8.5 per nm², or 3/4 for each (1×1) cell of the unreconstructed face", "11.4 per nm², or 1 for each (1×1) cell of the unreconstructed face"], "about": "r²SCAN+rVV10, on the lowest structures that a search on learned potentials and DFT's relaxations found. A mean or a change counts from the starting surface. RPBE, rev-vdW-DF2 and HSE06 are single points on the r²SCAN+rVV10 structures and lattice, and of those only rev-vdW-DF2 has dispersion. The cell keeps the untreated lattice, so a modified layer can be strained. Energies have no zero-point, thermal or spin–orbit terms, and none is a barrier. These values haven't been checked against measurements. A rebuilt layer's shift of levels depends on the structure that its search ended in, which all the methods share. In 76 such layers a second search moved it by a mean 22% (0.24 eV) in r²SCAN+rVV10, and by up to 2 eV, with a change of sign. It moved 78 plain overlayers' shifts by a mean 4%, and seven of those by 0.05 to 0.5 eV."}], "members": [{"member": "0.7 per nm², or 1/16 for each (1×1) cell of the unreconstructed face", "r²SCAN+rVV10": 0.41, "RPBE": 0.4, "rev-vdW-DF2": 0.4, "HSE06": 0.43}, {"member": "2.8 per nm², or 1/4 for each (1×1) cell of the unreconstructed face", "r²SCAN+rVV10": 0.93, "RPBE": 0.91, "rev-vdW-DF2": 0.88, "HSE06": 0.98}, {"member": "5.7 per nm², or 1/2 for each (1×1) cell of the unreconstructed face", "r²SCAN+rVV10": -0.24, "RPBE": -0.19, "rev-vdW-DF2": -0.25, "HSE06": -0.11}, {"member": "8.5 per nm², or 3/4 for each (1×1) cell of the unreconstructed face", "r²SCAN+rVV10": 1.59, "RPBE": 1.58, "rev-vdW-DF2": 1.49, "HSE06": 1.76}, {"member": "11.4 per nm², or 1 for each (1×1) cell of the unreconstructed face", "note": "Its own record lists a doubt.", "r²SCAN+rVV10": 1.04, "RPBE": 1.02, "rev-vdW-DF2": 0.96, "HSE06": 1.17}], "agreement": {"margin": 0.03, "all methods": {"on_each_member's_sign": {"agree": 5, "disagree": 0}, "on_each_pair's_order": {"agree": 10, "disagree": 0}}, "RPBE against r²SCAN+rVV10": {"on_each_member's_sign": {"agree": 5, "disagree": 0}, "on_each_pair's_order": {"agree": 10, "disagree": 0}, "mean_difference": -0.002, "mean_absolute_difference_as_percent_of_the_mean_size": 2.6, "mean_absolute_difference_in_changes_between_members_as_percent_of_their_mean_size": 3.5}, "rev-vdW-DF2 against r²SCAN+rVV10": {"on_each_member's_sign": {"agree": 5, "disagree": 0}, "on_each_pair's_order": {"agree": 10, "disagree": 0}, "mean_difference": -0.05, "mean_absolute_difference_as_percent_of_the_mean_size": 5.9, "mean_absolute_difference_in_changes_between_members_as_percent_of_their_mean_size": 5.8}, "HSE06 against r²SCAN+rVV10": {"on_each_member's_sign": {"agree": 5, "disagree": 0}, "on_each_pair's_order": {"agree": 10, "disagree": 0}, "mean_difference": 0.1, "mean_absolute_difference_as_percent_of_the_mean_size": 11.9, "mean_absolute_difference_in_changes_between_members_as_percent_of_their_mean_size": 8.9}}}, {"quantity": "the energy to take off MgF₂(g), in eV", "methods_and_checks": ["r²SCAN+rVV10. Each value is one local removal from the lowest structure that a search found, with ligands from within 5 Å. What stays behind was only relaxed, so a value is an upper bound, and can jump by several eV between members with the atom that was within reach and how well its hole heals. All the methods share those structures, so their agreement doesn't make such a jump a trend in etching. None has been checked against a measurement. RPBE, rev-vdW-DF2 and HSE06 are single points on the r²SCAN+rVV10 structures and lattice, and of those only rev-vdW-DF2 has dispersion. The cell keeps the untreated lattice, so a modified layer can be strained. Energies have no zero-point, thermal or spin–orbit terms, and none is a barrier."], "members": [{"member": "0.7 per nm², or 1/16 for each (1×1) cell of the unreconstructed face", "note": "Bonds cut: 4 Mg–O and 5 Mg–F. It had 2 of its 2 ligands already.", "r²SCAN+rVV10": 6.91, "RPBE": 5.25, "rev-vdW-DF2": 6.19, "HSE06": 6.15}, {"member": "2.8 per nm², or 1/4 for each (1×1) cell of the unreconstructed face", "note": "Bonds cut: 4 Mg–F. It had 2 of its 2 ligands already.", "r²SCAN+rVV10": 5.33, "RPBE": 3.86, "rev-vdW-DF2": 4.71, "HSE06": 4.72}, {"member": "5.7 per nm², or 1/2 for each (1×1) cell of the unreconstructed face", "note": "Bonds cut: 3 Mg–O and 5 Mg–F. It had 2 of its 2 ligands already.", "r²SCAN+rVV10": 6.08, "RPBE": 4.0, "rev-vdW-DF2": 5.25, "HSE06": 5.19}, {"member": "8.5 per nm², or 3/4 for each (1×1) cell of the unreconstructed face", "note": "Bonds cut: 4 Mg–F and 1 Mg–O. It had 2 of its 2 ligands already.", "r²SCAN+rVV10": 4.95, "RPBE": 3.6, "rev-vdW-DF2": 4.38, "HSE06": 4.35}, {"member": "11.4 per nm², or 1 for each (1×1) cell of the unreconstructed face", "note": "Bonds cut: 6 Mg–F. It had 2 of its 2 ligands already. Its own record lists a doubt.", "r²SCAN+rVV10": 5.8, "RPBE": 4.27, "rev-vdW-DF2": 5.16, "HSE06": 5.1}], "agreement": {"margin": 0.03, "all methods": {"on_each_member's_sign": {"agree": 5, "disagree": 0}, "on_each_pair's_order": {"agree": 9, "disagree": 1}}, "RPBE against r²SCAN+rVV10": {"on_each_member's_sign": {"agree": 5, "disagree": 0}, "on_each_pair's_order": {"agree": 9, "disagree": 1}, "mean_difference": -1.62, "mean_absolute_difference_as_percent_of_the_mean_size": 27.8, "mean_absolute_difference_in_changes_between_members_as_percent_of_their_mean_size": 35.3}, "rev-vdW-DF2 against r²SCAN+rVV10": {"on_each_member's_sign": {"agree": 5, "disagree": 0}, "on_each_pair's_order": {"agree": 10, "disagree": 0}, "mean_difference": -0.676, "mean_absolute_difference_as_percent_of_the_mean_size": 11.6, "mean_absolute_difference_in_changes_between_members_as_percent_of_their_mean_size": 13.3}, "HSE06 against r²SCAN+rVV10": {"on_each_member's_sign": {"agree": 5, "disagree": 0}, "on_each_pair's_order": {"agree": 10, "disagree": 0}, "mean_difference": -0.712, "mean_absolute_difference_as_percent_of_the_mean_size": 12.2, "mean_absolute_difference_in_changes_between_members_as_percent_of_their_mean_size": 15.6}}}]}